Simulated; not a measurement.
{"formula": "V3MnAl2", "space_group": "P4mm", "property": "magnetocrystalline anisotropy and orbital moments", "method": {"name": "r²SCAN with spin–orbit coupling, in the projected form, by second variation, summed by tetrahedra", "program": "dft", "known_error": "On 20 ferromagnetic metals in our tests, given their measured structures and orders, it had the measured easy direction for 16 and the anisotropy constant within a factor of two for 10, but another order can reverse its sign. r²SCAN has no unique form for spins that can tilt. On 60 random magnets with small cells, in the DFT code but with smearing, older PAW data and coarser k-meshes, the spin–orbit part in its multicollinear form, which we trust less, differed from the projected form's by a median of 21%, and had the other sign for 6. In the projected form, second variation came within 10% of self-consistent runs for 56 of the 58 of those that had both."}, "notes": ["The anisotropy is for 0 K, and includes the dipolar energy. We haven't tested the orbital moments against measurements.", "The remaining notes are on the crystal's structure and ground state.", "r²SCAN can give a metal moments that are too large, or that the real one lacks, and can choose the wrong order.", "r²SCAN's large moments on V made several metals' volumes over 5% too large in our tests."], "structure": {"cell": {"a": 3.161, "c": 8.567}, "sites": [["V", "1a", 0, 0, 0], ["V", "1a", 0, 0, 0.3619], ["V", "1b", 0.5, 0.5, 0.5028], ["Mn", "1b", 0.5, 0.5, 0.8541], ["Al", "1a", 0, 0, 0.6775], ["Al", "1b", 0.5, 0.5, 0.1833]], "relaxed_in": "r²SCAN", "starting_structure": "a guess, made by putting other elements into another crystal's structure, and relaxing or resizing it with learned potentials"}, "values": {"anisotropy_constant_MJ_per_m3": 0.12, "anisotropy_energy_meV_per_magnetic_atom": 0.015, "easy_axis": "c", "direction_is_clear_of_the_k_point_error": true, "spin_magnetisation_T": 0.06, "orbital_moments_μB": {"spins along c": {"V1": -0.021, "V2": -0.013, "V3": -0.014, "Mn": 0.012}, "spins along a": {"V1": -0.02, "V2": -0.012, "V3": -0.016, "Mn": 0.012}}}, "ground_state": {"method": "r²SCAN", "program": "dft", "energy_above_hull_meV_per_atom": null, "magnetic_order": "ferrimagnetic"}, "notes_on_the_results": {"notes": ["In the calculated order, spins are opposed in all of the V2–V3 pairs at 2.54 Å and in all of the Mn–V1 pairs at 2.56 Å. An element's sites are numbered as they come in the structure. The real crystal's pattern can be another.", "Spin–orbit coupling is added to the collinear state by second variation. In r²SCAN the spin moments within atomic spheres are V1 −2.01, V2 1.00, V3 −1.15, Mn 3.13, Al1 −0.07 μB. The magnetic atoms are taken to be those of V1, V2, V3 and Mn.", "The easy axis is c. Spins at right angles to it, along a, cost 0.0154 meV per magnetic atom more, so K = 0.116 MJ/m³, to within about 0.036 from the k-points and how they are summed.", "In meV per magnetic atom, the energy along a less that along c is made of +0.0306 from spin–orbit coupling in second variation with smearing, +0.0003 from removing the smearing and −0.0154 from the dipolar fields between the atoms (without a sample's shape). Half the change in each element's spin–orbit energy is V +0.0218, Mn +0.0086, Al +0.0004. That splits what two elements cause together equally between them, and would add up to the first part if second order were exact.", "Orbital moments are means over a site's atoms, projected on orthogonalised (Löwdin) atomic orbitals, in second variation, and positive where parallel to the atom's spin.", "The anisotropy field 2|K|/M would be 4.9 T and the hardness 6.48, but no field, magnetic hardness or energy product is given as a value where μ₀M is under 0.2 T.", "The dipolar part is summed over the spin density of the run without spin–orbit coupling. It leaves out each atom's field on itself, taking an atom to be all the points that lie nearest to it. With touching spheres as the atoms, it would be −0.0142 meV per magnetic atom, in place of −0.0154.", "In its projected form, r²SCAN sees the spin density only along the direction that is being tested, so a tilt of the spins away from that direction has no exchange field.", "The finest k-mesh has 11,664 points. The directions' energies are summed on it by tetrahedra, which have no smearing but converge more slowly with the k-mesh. The density, the spin and orbital moments and the elements' shares have a Gaussian smearing of 0.1 eV. The PAW data and the cutoff, of 528 eV, are the defaults of the DFT code.", "The remaining notes are on the crystal's structure and ground state.", "The energy above the hull isn't given."]}, "run_times": {"this_property": ["r²SCAN single point (6 atoms, 432 k-points, spin-polarised): 18 s on 4 vCPUs (Intel Xeon).", "NumPy and SciPy, dipolar sum over the spin density: 3 s on 4 vCPUs (Intel Xeon).", "r²SCAN single point with force-theorem magnetic anisotropy, continued from the converged state, 2 runs (6 atoms, 432 k-points, spin-polarised): 2.1 min (3,456-point k-mesh for the non-self-consistent bands) and 5.2 min (11,664-point k-mesh for the non-self-consistent bands) on 4 vCPUs (Intel Xeon).", "Together these used 31 vCPU-minutes."]}}